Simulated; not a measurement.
{"title": "Diffusion of Sn through ZrSi₂, as an interstitial", "series": ["Guests in ZrSi₂, between the sites", "Sn in silicides, between the sites"], "method": "Plane-wave PAW DFT in our DFT code, in a neutral periodic cell of the ideal crystal, of fixed size, at 0 K, with no zero-point energy or spin–orbit coupling. The learned potential PET-MAD-S 1.6 proposed starting structures, and gives none of the values. r²SCAN relaxed them with quicker settings: a 2×2×2 k-mesh, a smearing of 0.2 eV, coarser grids, larger cores for a host's late metals, and plane waves that fade out around 390 eV. r²SCAN's energies are single points at those structures, on a 5×5×5 mesh (interpolated from a coarser one) with that cutoff at 390 eV and a search for lower electronic and magnetic states, and are extrapolated from a smearing of 0.1 eV to none. PBEsol, RPBE and optB86b-vdW gave single points on the coarse mesh, with spin only where r²SCAN has moments and with those structures stretched to each one's own lattice, and take r²SCAN's correction for the mesh.", "search": "The potential found 21 forms and tried 116 paths between them. r²SCAN then made 22 relaxations, screened the saddles that could matter by single points, and made 10 climbing-image elastic bands, from bent starts. No saddle's vibrations were calculated. The search lets the guest push out a host atom that stays near, but adds no other defect to the ideal crystal. This is diffusion through the perfect lattice, while in a real film grain boundaries are often much faster.", "definitions": "The migration barrier is the highest saddle of the lowest path found on which the guest can travel without end, over the defect's lowest form. The highest saddle over the guest's own element is the solution energy plus the barrier. The guest comes from white (β) Sn. A relaxation volume is by how much the defect would swell the crystal at a fixed shape (which the bulk modulus also assumes), and directions are on the conventional cell's three axes.", "known_errors": "Interstitials' barriers in compounds haven't been checked against measurements. In tests, a final mesh 1.6 times as dense moved 9 barriers by 0.01 eV on average (0.4% of their size, and 0.03 eV at most), and 21 vacancies' formation energies by 0.03 eV on average (1.4% of their size, and 0.13 eV at most). Cells of twice the size moved 14 barriers by 0.09 eV on average (3.0% of their size, and 0.39 eV at most), and 12 vacancies' formation energies by 0.07 eV on average (2.3% of their size, and 0.29 eV at most). VASP in our DFT code's place moved 7 barriers by 0.01 eV on average (0.3% of their size, and 0.02 eV at most), and 4 vacancies' formation energies by 0.01 eV on average (0.3% of their size, and 0.02 eV at most). The search can miss a lower path or form. Of 53 routes that a test searched again, twice as hard and with other potentials, 4 ended with a saddle or a resting form over 0.1 eV lower, and 2 with one that much higher, by up to 23% of the barrier. ", "host": {"name": "ZrSi₂", "structure": "ZrSi₂ type (C49)", "space_group": "Cmcm (63)", "r²SCAN lattice constants, Å": [3.688, 14.868, 3.666], "r²SCAN bulk modulus, GPa": 133, "supercell": "120 sites, at least 13.93 Å from their images", "formation energy, eV per atom": {"r²SCAN": -0.66, "PBEsol": -0.76, "RPBE": -0.63, "optB86b-vdW": -0.67}, "r²SCAN mean Bader charges, e": {"Zr": 1.44, "Si": -0.72}, "r²SCAN chemical potentials, in eV from the pure elements'": {"Zr-rich (where Si vacancies cost nothing)": {"Zr": -0.4, "Si": -0.79}, "Si-rich": {"Zr": -1.99, "Si": 0.0}}}, "values": {"migration barrier, eV": {"r²SCAN": 2.01, "PBEsol": 2.0, "RPBE": 1.83, "optB86b-vdW": 1.99}, "solution energy, eV": {"r²SCAN": 3.83, "PBEsol": 3.81, "RPBE": 3.84, "optB86b-vdW": 3.92}, "highest saddle over the guest's own element, eV": {"r²SCAN": 5.84, "PBEsol": 5.82, "RPBE": 5.66, "optB86b-vdW": 5.91}, "directions": "That barrier is for travel within the (0 1 0) plane or any equivalent.", "migration barrier in all three dimensions, eV": {"r²SCAN": 2.95, "PBEsol": 2.82, "RPBE": 2.7, "optB86b-vdW": 2.77}, "agreement": "r²SCAN, PBEsol, RPBE and optB86b-vdW put the migration barrier from 1.83 to 2.01 eV, a spread of 9% of r²SCAN's value."}, "rates": {"about": "Each is log₁₀ of a rate in s⁻¹, as ν exp(−E/kT) with that functional's energy. ν is 2.8 THz, the frequency in a sine-shaped well of the limiting hop's r²SCAN height, length and mass. That leaves out the entropy and the number of equivalent hops, which can add two or more decades, and an error of 0.1 eV is 0.75 decades at 400 °C.", "one interstitial's passages over the highest saddle": {"100 °C": {"r²SCAN": -14.7, "PBEsol": -14.6, "RPBE": -12.2, "optB86b-vdW": -14.4}, "400 °C": {"r²SCAN": -2.6, "PBEsol": -2.5, "RPBE": -1.2, "optB86b-vdW": -2.4}, "800 °C": {"r²SCAN": 3.0, "PBEsol": 3.0, "RPBE": 3.9, "optB86b-vdW": 3.1}}}, "the lowest form, in r²SCAN": {"form": "The guest is on a site of Si, 0.03 Å from its centre. An atom of Si (4.2 Å from the guest) lies off the sites, 2.3 Å from an atom of Si.", "guest's nearest atoms' distances, Å": {"Si": [2.65, 2.71, 2.72, 2.73], "Zr": [2.88, 2.89, 2.91, 2.93]}, "guest's Bader charge, e": -0.3, "guest's Bader volume, Å³": 21.0, "guest's moment, μB": 0.0, "relaxation volume, Å³": 24.4, "atoms around the guest (x y z from it, Å)": "Si 2.08 0.10 -1.64; Si -1.92 -0.03 1.91; Si -1.96 0.00 -1.89; Si 1.95 -0.02 1.92; Zr -1.89 2.18 -0.01; Zr 0.03 -2.20 1.87; Zr 0.05 -2.19 -1.93; Zr 1.92 2.21 0.02; Si 0.01 2.93 1.82; Si 0.03 2.92 -1.84; Si -1.80 -2.95 -0.02"}, "the highest saddle, in r²SCAN": {"on a hop in which": "the guest moves 2.23 Å, an atom of Si moves 2.08 Å and an atom of Si moves 2.08 Å", "guest's nearest atoms' distances, Å": {"Zr": [2.72, 2.72], "Si": [2.83, 2.83, 2.98, 2.98, 3.06, 3.06, 3.21, 3.21]}, "guest's Bader charge, e": -0.02, "guest's Bader volume, Å³": 21.5, "guest's moment, μB": 0.0, "relaxation volume, Å³": 27.4, "atoms around the guest (x y z from it, Å)": "Zr -0.96 -2.32 1.04; Zr 0.96 2.32 -1.04; Si -0.92 0.81 -2.55; Si 0.92 -0.81 2.55; Si 2.83 0.03 -0.91; Si -2.83 -0.03 0.91; Si 1.23 -0.03 -2.80; Si -1.23 0.03 2.80; Si 0.90 -2.95 -0.90; Si -0.90 2.95 0.90"}, "path": {"about": "Energies here are r²SCAN's with the quicker settings, over form A, which is the lowest with the final ones. These hops can be repeated without end, and each round advances the guest by 1.83 Å along [0 0 1] on average.", "forms": {"A": {"energy, eV": 0.0, "form": "The guest is on a site of Si, 0.03 Å from its centre. An atom of Si (4.2 Å from the guest) lies off the sites, 2.3 Å from an atom of Si."}, "B": {"energy, eV": 0.56, "form": "The guest is on a site of Si, 0.3 Å from its centre. An atom of Si (2.5 Å from the guest) lies off the sites, 2.27 Å from an atom of Si."}, "C": {"energy, eV": 0.01, "form": "The guest is on a site of Si, 0.03 Å from its centre. An atom of Si (4.3 Å from the guest) lies off the sites, 2.31 Å from an atom of Si."}, "D": {"energy, eV": 0.57, "form": "The guest is on a site of Si, 0.3 Å from its centre. An atom of Si (2.5 Å from the guest) lies off the sites, 2.27 Å from an atom of Si."}}, "hops": [{"from": "B", "to": "C", "in which": "an atom of Si moves 2.02 Å and an atom of Si moves 1.9 Å", "top, eV": 1.46}, {"from": "C", "to": "D", "in which": "an atom of Si moves 1.92 Å and an atom of Si moves 1.81 Å", "top, eV": 1.28}, {"from": "D", "to": "D", "in which": "the guest moves 2.23 Å, an atom of Si moves 2.08 Å and an atom of Si moves 2.08 Å", "top, eV": 1.97}, {"from": "D", "to": "C", "in which": "an atom of Si moves 1.92 Å and an atom of Si moves 1.81 Å", "top, eV": 1.28}, {"from": "C", "to": "B", "in which": "an atom of Si moves 2.02 Å and an atom of Si moves 1.9 Å", "top, eV": 1.46}]}, "run_times": ["r²SCAN relaxation of the perfect supercell, in our DFT code (120 atoms): 83 s on 16 vCPUs (AMD EPYC).", "r²SCAN single points at the full cutoff, on the fine mesh with a search for lower electronic states, and on the coarse mesh, in our DFT code, 6 runs (120 to 121 atoms): 25 to 34 s each on one H100.", "single points in PBEsol, RPBE, optB86b-vdW, in our DFT code, 2 runs (120 to 121 atoms): 9 to 26 s each on one H100.", "relaxations of a reference crystal or molecule in each functional, in our DFT code, 8 runs (2 to 8 atoms): 5 to 55 s each on 8 vCPUs (AMD EPYC).", "a search for forms and paths with the learned potential PET-MAD-S 1.6, which only proposes structures (121 atoms): 1,991 s on 8 vCPUs (AMD EPYC).", "a stretch of the search for the lowest path, which is many r²SCAN relaxations and elastic bands, in our DFT code (121 atoms): 285 s on one H100."]}